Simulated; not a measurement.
{"material": "R-3m PtCoO₂(0001) on I4₁/amd ThCl₄(100)", "family": "metals on semiconductors and insulators", "design": {"substrate": "ThCl4", "film": "PtCoO2", "fit": 1}, "method": "One abrupt interface between two stoichiometric slabs in vacuum, at 0 K, with the film strained to the substrate. Indices are on the axes of each space group's standard setting. Each crystal was relaxed beforehand in r²SCAN+rVV10 in VASP. The learned potential PET-MAD ranked its faces and endings, and with D3 chose the arrangement, and but for magnetic metals and some other magnets set the film's thinning and inner displacements and each slab's far face, which DFT holds as they are. r²SCAN+rVV10 in our DFT code (PAW, 480 eV, dipole correction) relaxed up to 6 Å on each side of the interface, and the same atoms of each slab alone, for up to three pairs of endings. The values are those of the pair with the highest work of separation less the cost of its two cuts, which is the potential's less what the bare slabs gain in DFT. Band edges are those of the unstrained bulk crystals in HSE06, plus any spin–orbit shift from r²SCAN in VASP, lined up by the atoms' potentials in each slab's middle, and followed to the interface along any field there.", "check_against_measurements": {"summary": "The barriers were compared with published measurements on 249 pairs, whatever face was measured and with a pair's two barriers related by its measured gap, and were 0.45 eV off for electrons and 0.53 for holes (root mean square), with the largest misses on wide gaps. Their differences between two substrates under one metal beat predicting none, though for electrons only narrowly without the gaps of over 5 eV, but those between two metals on one substrate didn't: they were 0.44 eV off against 0.38, though 70% of those measured at 0.2 eV or more had the right sign. The works were compared with those of 62 pairs, mostly from liquid drops on ceramics or glass and then raised by 28% (the median by which the solid metals' calculated surface energies exceed their liquids' measured surface tensions), and were 0.76 J/m² too high on average, most of all on nitrides, SiC and diamond, and their differences were worse than predicting none (1.04 against 0.54 J/m²). The dipole is unchecked. Where two metals' barriers were calculated to differ by 0.65 eV or more, the measured difference was typically a third of that, so a ranking of metals is the calculation's, and may not hold in real contacts. The 25 electron barriers that were calculated at 0.6 eV or less, with 1.5 eV or more for holes, were 0.5 eV too low on average. About a fifth of the library was added after this comparison: most of its magnets, ordered alloys and semimetals, every crystal of over 24 atoms, and those with Pr, Nd or a noble gas. Eleven electron barriers with those metals, seven of them Cr's, were then 0.77 eV off, or 0.43 without Cr on BN, which was 2.2 eV too low. Three more were stopped unfinished.", "properties": {"electron barrier": {"bar": "missed, with an error in a change of substrate of 0.63 eV, against a bar of 0.40 and 1.31 for predicting no change", "least_change_taken_as_resolved": "0.65 eV"}, "hole barrier": {"bar": "missed, with an error in a change of substrate of 0.80 eV, against a bar of 0.40 and 1.71 for predicting no change", "least_change_taken_as_resolved": "0.8 eV"}}, "failed": {"a barrier's change between two metals on one substrate": "an error of 0.44 eV, against a bar of 0.40 and 0.38 for predicting no change", "work of separation": "an error in a change of 1.04 J/m², against a bar of 0.45 and 0.54 for predicting no change"}}, "known_limit": "Against measurements of liquid metals on crystals with a gap, this method's works of separation did worse than predicting no change. They are those of ideal, clean faces, and can be many times the measured ones, above all on diamond, SiC and nitrides.", "warnings": ["Nothing tests how far the two crystals would react in time, or whether this interface could be grown. Other faces, endings or oxygen contents can give very different values."], "caution": "Some of these results are doubtful; see the notes after them.", "substrate": {"formula": "ThCl4", "space_group": "I4_1/amd", "lattice_lengths_A": [8.504, 8.504, 7.486], "face": "(100)", "cells_in_the_ending": 1, "outer_planes_before_relaxing": "Cl₂, Th₂Cl₄ at 2.7 Å", "on_the_relaxed_bare_face": "each element's outermost atom lies at a depth of 0.0 Å for Cl and 2.5 Å for Th", "hse06_gap_eV": 5.08, "r2scan_rvv10_gap_without_spin_orbit_coupling_eV": 4.2, "spin_orbit_coupling_included": true, "bare_ionisation_energy_eV": 9.08, "bare_electron_affinity_eV": 4.0}, "film": {"formula": "PtCoO2", "space_group": "R-3m", "lattice_lengths_A": [2.815, 2.815, 17.819], "face": "(0001)", "cells_in_the_ending": 1, "outer_planes_before_relaxing": "Pt, O at 2.0 Å, Co at 3.0 Å", "on_the_relaxed_bare_face": "each element's outermost atom lies at a depth of 0.0 Å for Pt, 2.0 Å for O and 3.0 Å for Co", "note": "The lattice lengths are the unstrained crystal's, and the bare levels the strained film's.", "bare_work_function_eV": 5.14}, "fit": "18 cells of PtCoO₂(0001) on 2 of ThCl₄(100), with [1-210] along [010], in 127.3 Å² and 244 atoms; the film is strained by +2.4% and +0.7% in the plane and −0.4% along its normal", "values": {"electron_barrier_eV": 0.53, "hole_barrier_eV": 4.55, "work_of_separation_J_per_m2": 0.56, "shortest_distance_across_A": 2.3, "interface_dipole_eV": 0.62}, "standard_errors": {}, "definitions": {"electron_barrier_eV": "The substrate's conduction edge less the Fermi level.", "hole_barrier_eV": "The Fermi level less the substrate's valence edge.", "work_of_separation_J_per_m2": "The energy to part the interface into two relaxed slabs, with the film still strained.", "shortest_distance_across_A": "The shortest distance between an atom of the substrate and one of the film.", "interface_dipole_eV": "How far joining raises the film's levels against the substrate's, from where a common vacuum level puts them."}, "search": ["the learned potential PET-MAD, with D3's dispersion, relaxed 32 placings of 2 pairs of endings, and has a work of separation of 0.70 J/m² for this one", "ThCl₄ ends, before relaxing and in one cell of its face, in Cl₂, Th₂Cl₄ at 2.7 Å", "PtCoO₂ ends, before relaxing and in one cell of its face, in Pt, O at 2.0 Å, Co at 3.0 Å"], "other_endings": ["in the same DFT with PtCoO₂ ending in O, Co at 1.0 Å, O at 1.9 Å, which ranks 0.46 J/m² behind: electron barrier 3.59 eV, hole barrier 1.49 eV, dipole +0.30 eV and work of separation 0.15 J/m², with a bare work function of 7.89 eV for PtCoO₂ and O–Cl nearest across (its joined cell's furthest atom, of Cl, moved 1.00 Å)"], "bonding": "shortest distance across 2.30 Å (Pt–Cl, the film's atom first); contacts within 1.17 times their covalent radii and 0.7 Å of both atoms' shortest: Pt–Cl 3.1 per nm² at 2.30–2.31 Å", "structure": {"cell_A": [[0.0, 8.504, 0.0], [-14.972, 0.0, 0.0], [0.0, 0.0, 48.0]], "symbols": "Cl Cl Th Th Cl Cl Cl Cl Cl Cl Cl Cl Th Th Cl Cl Cl Cl Cl Cl Cl Cl Th Th Cl Cl Cl Cl Cl Cl Cl Cl Th Th Cl Cl Cl Cl Cl Cl Cl Cl Th Th Cl Cl Cl Cl Cl Cl Cl Cl Th Th Cl Cl Cl Cl Cl Cl Cl Cl Th Th Cl Cl Cl Cl Cl Cl Cl Cl Th Th Cl Cl Cl Cl Cl Cl Cl Cl Th Th Cl Cl Cl Cl Cl Cl Cl Cl Th Th Cl Cl Cl Cl Cl Cl O Co O Pt O Co O Pt O Co O Pt O Co O Pt O Co O Pt O Co O Pt O Co O Pt O Co O Pt O Co O Pt O Co O Pt O Co O Pt O Co O Pt O Co O Pt O Co O Pt O Co O Pt O Co O Pt O Co O Pt O Co O Pt O Co O Pt O Co O Pt O Co O Pt O Co O Pt O Co O Pt O Co O Pt O Co O Pt O Co O Pt O Co O Pt O Co O Pt O Co O Pt O Co O Pt O Co O Pt O Co O Pt O Co O Pt O Co O Pt O Co O Pt O Co O Pt", "substrate_atoms": 100, "positions_from_the_learned_potential_A": [[-14.84, 0.02, 7.03], [-2.04, 4.25, 7.04], [-1.68, 4.25, 9.57], [-7.68, 0.0, 9.56], [-2.51, 6.89, 9.5], [-6.85, 5.87, 9.48], [-2.51, 1.62, 9.52], [-6.85, 2.64, 9.5], [-4.23, 4.26, 10.97], [-5.13, 8.5, 10.97], [-1.26, 4.26, 12.26], [-0.61, 0.01, 12.26], [-5.61, 0.0, 13.71], [-3.74, 4.25, 13.71], [-6.19, 2.66, 13.71], [-3.17, 1.59, 13.71], [-6.19, 5.84, 13.71], [-3.17, 6.92, 13.71], [-0.57, 0.0, 15.3], [-1.3, 4.25, 15.3], [-5.04, 0.0, 16.37], [-4.32, 4.25, 16.37], [-1.87, 4.25, 17.96], [-7.49, 0.0, 17.96], [-2.44, 6.92, 17.96], [-6.91, 5.84, 17.96], [-2.44, 1.59, 17.96], [-6.91, 2.66, 17.96], [-4.32, 4.25, 19.55], [-5.04, 0.0, 19.55], [-1.3, 4.25, 20.62], [-0.57, 0.0, 20.62], [-5.61, 0.0, 22.21], [-3.74, 4.25, 22.21], [-6.19, 2.66, 22.21], [-3.17, 1.59, 22.21], [-6.19, 5.84, 22.21], [-3.17, 6.92, 22.21], [-0.65, 8.45, 23.7], [-1.22, 4.17, 23.7], [-5.15, 8.42, 25.02], [-4.19, 4.35, 25.01], [-1.69, 4.18, 26.3], [-7.66, 0.08, 26.31], [-2.47, 6.81, 26.73], [-6.9, 5.96, 26.77], [-2.5, 1.53, 26.31], [-6.86, 2.73, 26.23], [-2.14, 3.89, 28.91], [-14.68, 8.11, 28.9], [-7.36, 0.02, 7.03], [-9.53, 4.25, 7.04], [-9.17, 4.25, 9.57], [-0.2, 0.0, 9.56], [-10.0, 6.89, 9.5], [-14.34, 5.87, 9.48], [-9.99, 1.62, 9.52], [-14.34, 2.64, 9.5], [-11.71, 4.26, 10.97], [-12.62, 8.5, 10.97], [-8.74, 4.26, 12.26], [-8.1, 0.01, 12.26], [-13.1, 0.0, 13.71], [-11.23, 4.25, 13.71], [-13.67, 2.66, 13.71], [-10.66, 1.59, 13.71], [-13.67, 5.84, 13.71], [-10.66, 6.92, 13.71], [-8.06, 0.0, 15.3], [-8.79, 4.25, 15.3], [-12.53, 0.0, 16.37], [-11.8, 4.25, 16.37], [-9.36, 4.25, 17.96], [0.0, 0.0, 17.96], [-9.93, 6.92, 17.96], [-14.4, 5.84, 17.96], [-9.93, 1.59, 17.96], [-14.4, 2.66, 17.96], [-11.8, 4.25, 19.55], [-12.53, 0.0, 19.55], [-8.79, 4.25, 20.62], [-8.06, 0.0, 20.62], [-13.1, 0.0, 22.21], [-11.23, 4.25, 22.21], [-13.67, 2.66, 22.21], [-10.66, 1.59, 22.21], [-13.67, 5.84, 22.21], [-10.66, 6.92, 22.21], [-8.13, 0.1, 23.7], [-8.71, 4.36, 23.7], [-12.64, 0.1, 25.02], [-11.68, 4.16, 25.02], [-9.18, 4.33, 26.3], [-0.18, 8.44, 26.3], [-9.98, 6.99, 26.24], [-14.34, 5.79, 26.27], [-9.95, 1.71, 26.78], [-14.37, 2.56, 26.75], [-9.65, 4.71, 28.9], [-7.14, 0.47, 28.9], [-3.01, 5.0, 40.97], [-2.17, 3.59, 40.12], [-1.33, 2.17, 39.14], [-1.34, 2.17, 37.16], [-1.34, 2.18, 35.15], [-3.0, 5.0, 34.21], [-2.16, 3.59, 33.23], [-2.15, 3.66, 31.21], [-0.51, 3.59, 40.97], [-14.65, 2.17, 40.12], [-13.81, 0.75, 39.14], [-13.82, 0.75, 37.16], [-13.82, 0.75, 35.16], [-0.5, 3.59, 34.21], [-14.64, 2.17, 33.29], [-14.6, 2.23, 31.23], [-3.01, 7.84, 40.97], [-2.17, 6.42, 40.12], [-1.33, 5.0, 39.14], [-1.34, 5.0, 37.16], [-1.34, 5.0, 35.15], [-3.0, 7.84, 34.22], [-2.16, 6.42, 33.29], [-2.2, 6.48, 31.23], [-0.51, 6.42, 40.97], [-14.65, 5.0, 40.12], [-13.81, 3.58, 39.14], [-13.82, 3.58, 37.16], [-13.82, 3.59, 35.16], [-0.5, 6.42, 34.21], [-14.63, 5.01, 33.29], [-14.56, 5.03, 31.23], [-12.99, 5.0, 40.97], [-12.16, 3.59, 40.12], [-11.32, 2.17, 39.14], [-11.32, 2.17, 37.16], [-11.32, 2.17, 35.16], [-12.98, 5.0, 34.22], [-12.14, 3.58, 33.3], [-12.17, 3.58, 31.21], [-10.5, 3.59, 40.97], [-9.66, 2.17, 40.12], [-8.82, 0.75, 39.14], [-8.83, 0.75, 37.16], [-8.82, 0.75, 35.16], [-10.48, 3.58, 34.21], [-9.65, 2.16, 33.29], [-9.68, 2.12, 31.22], [-3.01, 2.17, 40.97], [-2.17, 0.75, 40.12], [-1.33, 7.84, 39.14], [-1.34, 7.84, 37.16], [-1.33, 7.84, 35.16], [-3.0, 2.17, 34.21], [-2.16, 0.76, 33.29], [-2.23, 0.79, 31.22], [-0.51, 0.75, 40.97], [-14.65, 7.84, 40.12], [-13.81, 6.42, 39.14], [-13.82, 6.42, 37.16], [-13.82, 6.43, 35.16], [-0.5, 0.76, 34.21], [-14.64, 7.84, 33.23], [-14.66, 7.91, 31.21], [-12.99, 7.84, 40.97], [-12.16, 6.42, 40.12], [-11.32, 5.0, 39.14], [-11.32, 5.0, 37.16], [-11.32, 5.0, 35.16], [-12.98, 7.84, 34.21], [-12.14, 6.42, 33.29], [-12.14, 6.43, 31.22], [-10.5, 6.42, 40.97], [-9.66, 5.0, 40.12], [-8.82, 3.58, 39.14], [-8.83, 3.58, 37.16], [-8.82, 3.59, 35.15], [-10.48, 6.42, 34.21], [-9.64, 5.0, 33.23], [-9.64, 4.94, 31.21], [-8.0, 5.0, 40.97], [-7.17, 3.59, 40.12], [-6.32, 2.17, 39.14], [-6.33, 2.17, 37.16], [-6.34, 2.16, 35.16], [-7.99, 5.0, 34.2], [-7.15, 3.58, 33.29], [-7.08, 3.57, 31.23], [-5.51, 3.59, 40.97], [-4.67, 2.17, 40.12], [-3.83, 0.75, 39.14], [-3.84, 0.75, 37.16], [-3.84, 0.76, 35.16], [-5.49, 3.58, 34.22], [-4.65, 2.17, 33.29], [-4.65, 2.18, 31.22], [-12.99, 2.17, 40.97], [-12.16, 0.75, 40.12], [-11.32, 7.84, 39.14], [-11.32, 7.84, 37.16], [-11.32, 7.83, 35.16], [-12.98, 2.17, 34.22], [-12.14, 0.75, 33.3], [-12.11, 0.77, 31.21], [-10.5, 0.75, 40.97], [-9.66, 7.84, 40.12], [-8.82, 6.42, 39.14], [-8.83, 6.42, 37.16], [-8.83, 6.42, 35.15], [-10.48, 0.75, 34.22], [-9.65, 7.83, 33.29], [-9.71, 7.82, 31.23], [-8.0, 7.84, 40.97], [-7.17, 6.42, 40.12], [-6.32, 5.0, 39.14], [-6.33, 5.0, 37.16], [-6.33, 5.0, 35.16], [-7.99, 7.83, 34.2], [-7.15, 6.41, 33.29], [-7.12, 6.37, 31.23], [-5.51, 6.42, 40.97], [-4.67, 5.0, 40.12], [-3.83, 3.58, 39.14], [-3.84, 3.58, 37.16], [-3.83, 3.59, 35.16], [-5.49, 6.42, 34.22], [-4.65, 5.0, 33.3], [-4.69, 5.03, 31.21], [-8.0, 2.17, 40.97], [-7.17, 0.75, 40.12], [-6.32, 7.84, 39.14], [-6.33, 7.84, 37.16], [-6.34, 7.84, 35.16], [-7.99, 2.16, 34.21], [-7.15, 0.75, 33.23], [-7.16, 0.69, 31.21], [-5.51, 0.75, 40.97], [-4.67, 7.84, 40.12], [-3.83, 6.42, 39.14], [-3.84, 6.42, 37.16], [-3.83, 6.42, 35.16], [-5.49, 0.75, 34.21], [-4.65, 7.84, 33.3], [-4.63, 7.84, 31.21]], "relaxed_positions_A": [[-14.84, 0.02, 7.03], [-2.04, 4.25, 7.04], [-1.68, 4.25, 9.57], [-7.68, 0.0, 9.56], [-2.51, 6.89, 9.5], [-6.85, 5.87, 9.48], [-2.51, 1.62, 9.52], [-6.85, 2.64, 9.5], [-4.23, 4.26, 10.97], [-5.13, 8.5, 10.97], [-1.26, 4.26, 12.26], [-0.61, 0.01, 12.26], [-5.61, 0.0, 13.71], [-3.74, 4.25, 13.71], [-6.19, 2.66, 13.71], [-3.17, 1.59, 13.71], [-6.19, 5.84, 13.71], [-3.17, 6.92, 13.71], [-0.57, 0.0, 15.3], [-1.3, 4.25, 15.3], [-5.04, 0.0, 16.37], [-4.32, 4.25, 16.37], [-1.87, 4.25, 17.96], [-7.49, 0.0, 17.96], [-2.44, 6.92, 17.96], [-6.91, 5.84, 17.96], [-2.44, 1.59, 17.96], [-6.91, 2.66, 17.96], [-4.32, 4.25, 19.55], [-5.04, 0.0, 19.55], [-1.3, 4.25, 20.62], [-0.57, 0.0, 20.62], [-5.61, 0.0, 22.21], [-3.74, 4.25, 22.21], [-6.19, 2.66, 22.21], [-3.17, 1.59, 22.21], [-6.19, 5.84, 22.21], [-3.17, 6.92, 22.21], [-0.61, 8.41, 23.72], [-1.26, 4.15, 23.71], [-5.15, 8.35, 24.98], [-4.2, 4.41, 24.98], [-1.68, 4.24, 26.39], [-7.67, 0.03, 26.4], [-2.46, 6.86, 26.83], [-6.9, 5.91, 26.84], [-2.47, 1.58, 26.15], [-6.89, 2.69, 26.1], [-2.27, 3.75, 28.86], [-14.49, 7.99, 28.86], [-7.36, 0.02, 7.03], [-9.53, 4.25, 7.04], [-9.17, 4.25, 9.57], [-0.2, 0.0, 9.56], [-10.0, 6.89, 9.5], [-14.34, 5.87, 9.48], [-9.99, 1.62, 9.52], [-14.34, 2.64, 9.5], [-11.71, 4.26, 10.97], [-12.62, 8.5, 10.97], [-8.74, 4.26, 12.26], [-8.1, 0.01, 12.26], [-13.1, 0.0, 13.71], [-11.23, 4.25, 13.71], [-13.67, 2.66, 13.71], [-10.66, 1.59, 13.71], [-13.67, 5.84, 13.71], [-10.66, 6.92, 13.71], [-8.06, 0.0, 15.3], [-8.79, 4.25, 15.3], [-12.53, 0.0, 16.37], [-11.8, 4.25, 16.37], [-9.36, 4.25, 17.96], [0.0, 0.0, 17.96], [-9.93, 6.92, 17.96], [-14.4, 5.84, 17.96], [-9.93, 1.59, 17.96], [-14.4, 2.66, 17.96], [-11.8, 4.25, 19.55], [-12.53, 0.0, 19.55], [-8.79, 4.25, 20.62], [-8.06, 0.0, 20.62], [-13.1, 0.0, 22.21], [-11.23, 4.25, 22.21], [-13.67, 2.66, 22.21], [-10.66, 1.59, 22.21], [-13.67, 5.84, 22.21], [-10.66, 6.92, 22.21], [-8.09, 0.1, 23.72], [-8.75, 4.36, 23.71], [-12.64, 0.16, 24.97], [-11.69, 4.1, 24.98], [-9.17, 4.28, 26.4], [-0.19, 8.49, 26.4], [-9.96, 6.94, 26.12], [-14.37, 5.83, 26.13], [-9.94, 1.66, 26.86], [-14.38, 2.61, 26.81], [-9.79, 4.82, 28.86], [-7.0, 0.57, 28.85], [-3.01, 5.0, 40.92], [-2.17, 3.59, 40.06], [-1.33, 2.17, 39.08], [-1.34, 2.17, 37.11], [-1.34, 2.17, 35.1], [-3.0, 5.0, 34.15], [-2.15, 3.59, 33.17], [-2.16, 3.63, 31.16], [-0.51, 3.59, 40.92], [-14.65, 2.17, 40.06], [-13.81, 0.75, 39.08], [-13.81, 0.75, 37.11], [-13.82, 0.75, 35.1], [-0.5, 3.59, 34.15], [-14.64, 2.17, 33.21], [-14.55, 2.23, 31.15], [-3.01, 7.84, 40.92], [-2.17, 6.42, 40.06], [-1.33, 5.0, 39.08], [-1.34, 5.0, 37.11], [-1.34, 5.01, 35.1], [-3.0, 7.84, 34.15], [-2.15, 6.41, 33.21], [-2.23, 6.49, 31.15], [-0.51, 6.42, 40.92], [-14.65, 5.0, 40.06], [-13.81, 3.59, 39.08], [-13.81, 3.59, 37.11], [-13.82, 3.59, 35.11], [-0.5, 6.42, 34.15], [-14.64, 5.01, 33.21], [-14.55, 4.99, 31.15], [-12.99, 5.0, 40.92], [-12.15, 3.59, 40.06], [-11.31, 2.17, 39.08], [-11.32, 2.17, 37.11], [-11.32, 2.17, 35.11], [-12.98, 5.01, 34.16], [-12.13, 3.59, 33.22], [-12.17, 3.57, 31.13], [-10.49, 3.59, 40.92], [-9.66, 2.17, 40.06], [-8.82, 0.75, 39.08], [-8.82, 0.75, 37.11], [-8.83, 0.75, 35.1], [-10.48, 3.59, 34.15], [-9.64, 2.17, 33.21], [-9.71, 2.09, 31.15], [-3.01, 2.17, 40.92], [-2.17, 0.75, 40.06], [-1.33, 7.84, 39.08], [-1.34, 7.84, 37.11], [-1.34, 7.84, 35.1], [-3.0, 2.17, 34.15], [-2.16, 0.76, 33.21], [-2.26, 0.73, 31.14], [-0.51, 0.75, 40.92], [-14.65, 7.84, 40.06], [-13.81, 6.42, 39.08], [-13.81, 6.42, 37.11], [-13.82, 6.43, 35.1], [-0.51, 0.76, 34.15], [-14.64, 7.84, 33.16], [-14.63, 7.89, 31.16], [-12.99, 7.84, 40.92], [-12.15, 6.42, 40.06], [-11.31, 5.0, 39.08], [-11.32, 5.0, 37.11], [-11.32, 5.0, 35.1], [-12.98, 7.84, 34.15], [-12.14, 6.43, 33.21], [-12.15, 6.4, 31.15], [-10.49, 6.42, 40.92], [-9.66, 5.0, 40.06], [-8.82, 3.59, 39.08], [-8.82, 3.59, 37.11], [-8.82, 3.58, 35.1], [-10.48, 6.42, 34.15], [-9.64, 5.0, 33.16], [-9.65, 4.95, 31.16], [-8.0, 5.0, 40.92], [-7.16, 3.59, 40.06], [-6.32, 2.17, 39.08], [-6.33, 2.17, 37.11], [-6.33, 2.16, 35.1], [-7.98, 5.0, 34.15], [-7.15, 3.58, 33.21], [-7.07, 3.6, 31.14], [-5.5, 3.59, 40.92], [-4.67, 2.17, 40.06], [-3.83, 0.75, 39.08], [-3.83, 0.75, 37.11], [-3.84, 0.76, 35.1], [-5.49, 3.58, 34.16], [-4.65, 2.16, 33.21], [-4.66, 2.19, 31.15], [-12.99, 2.17, 40.92], [-12.15, 0.75, 40.06], [-11.31, 7.84, 39.08], [-11.32, 7.84, 37.11], [-11.33, 7.83, 35.1], [-12.98, 2.17, 34.15], [-12.15, 0.75, 33.22], [-12.12, 0.79, 31.13], [-10.49, 0.75, 40.92], [-9.66, 7.84, 40.06], [-8.82, 6.42, 39.08], [-8.82, 6.42, 37.11], [-8.83, 6.42, 35.1], [-10.48, 0.75, 34.15], [-9.64, 7.83, 33.21], [-9.75, 7.86, 31.14], [-8.0, 7.84, 40.92], [-7.16, 6.42, 40.06], [-6.32, 5.0, 39.08], [-6.33, 5.0, 37.11], [-6.34, 5.0, 35.11], [-7.99, 7.83, 34.15], [-7.16, 6.42, 33.21], [-7.08, 6.36, 31.15], [-5.5, 6.42, 40.92], [-4.67, 5.0, 40.06], [-3.83, 3.59, 39.08], [-3.83, 3.59, 37.11], [-3.83, 3.59, 35.1], [-5.49, 6.42, 34.15], [-4.65, 5.0, 33.22], [-4.69, 5.02, 31.13], [-8.0, 2.17, 40.92], [-7.16, 0.75, 40.06], [-6.32, 7.84, 39.08], [-6.33, 7.84, 37.11], [-6.33, 7.84, 35.1], [-7.99, 2.17, 34.15], [-7.16, 0.75, 33.16], [-7.14, 0.7, 31.15], [-5.5, 0.75, 40.92], [-4.67, 7.84, 40.06], [-3.83, 6.42, 39.08], [-3.83, 6.42, 37.11], [-3.83, 6.42, 35.11], [-5.49, 0.75, 34.15], [-4.66, 7.84, 33.22], [-4.64, 7.79, 31.13]], "largest_force_eV_per_A": 0.061}, "notes_on_the_results": {"warnings": ["The joined cell has rearranged, moving an atom of Cl in ThCl₄ by 1.2 Å, and another search could end elsewhere."]}, "run_times": ["structure search with the learned potential PET-MAD and D3 (244 atoms): 680 s on 16 vCPUs (AMD EPYC).", "r²SCAN+rVV10 potentials and edges of a bulk crystal in our DFT code (10 atoms): 5 s on 16 vCPUs (AMD EPYC).", "HSE06 band edges of a bulk crystal in our DFT code (10 atoms): 11 s on 16 vCPUs (AMD EPYC).", "r²SCAN+rVV10 relaxation of a slab in our DFT code, 5 runs (100 to 244 atoms): 113 to 1,465 s each on 16 vCPUs (AMD EPYC, Intel Xeon).", "r²SCAN+rVV10 single point of a slab in our DFT code, 2 runs (244 atoms): 367 to 657 s each on 60 vCPUs (AMD EPYC, Intel Xeon).", "r²SCAN+rVV10 single point of a slab in our DFT code, 3 runs (100 to 144 atoms): 111 to 230 s each on 16 vCPUs (AMD EPYC, Intel Xeon)."]}